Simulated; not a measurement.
{"formula": "BaAs2", "space_group": "P2_1/c", "property": "orbital make-up of the electronic states", "method": {"name": "r²SCAN+rVV10, with Löwdin's projections of the states", "program": "our DFT code", "known_error": "In our tests on 61 crystals, our DFT code and VASP agreed within 0.05 eV on a centre and 1 point on a share nine times in ten, but another choice of orbitals often changes a share by 10 to 60% of itself, and typically moves a centre by 0.1 eV, or by 0.3 for an early metal's d and 0.7 for a metal's p."}, "notes": ["Our DFT code projects the states on free atoms' orbitals, made orthogonal by Löwdin's method, and our own script averages over energy, so counts and shares are approximate.", "A shell's centre is the mean energy of the middle 80% of its filled states, over all its element's atoms, and its marks are the means around their 10% and 90% points. Its count includes its share of the bonds, so a formally empty shell has one too.", "Energies are from the valence-band top, and states are counted down to −17 eV. A shell may have gaps between its marks, so its centre is a mean and needn't be a level. Weight in a distant band can pull a mark far out, and the centre too.", "The shares of the highest filled and the lowest empty state are means over any states that are degenerate with them. Those within 0.3 eV can differ, since a flatter band nearby can outweigh that state.", "The rest of the states lies in shells that aren't named, such as most elements' outer s, or in no orbital, as between the atoms. Most metals' empty p shells aren't projected on, so their neighbours' counts and shares take in part of that weight.", "The empty d shell of Ba is projected on for the shares, and not for the counts.", "The d shell of Ba is wide enough to take in part of the neighbours' states, so its weight in the filled states can be too high.", "These states are calculated without spin–orbit coupling, which would split Ba 5p."], "caution": "The crystal's structure or ground state is in some doubt; see the notes after the results.", "values": {"filled_shells": {"Ba 5p": {"electrons_per_atom": 6.0, "centre_eV": -13.59, "lower_mark_eV": -14.0, "upper_mark_eV": -12.7}, "As 4s": {"electrons_per_atom": 1.7, "centre_eV": -10.55, "lower_mark_eV": -13.5, "upper_mark_eV": -6.1}, "As 4p": {"electrons_per_atom": 3.9, "centre_eV": -2.65, "lower_mark_eV": -7.3, "upper_mark_eV": -0.6}}, "shares_within_0.3_eV_of_the_valence_band_top_percent": {"As 4p": 80, "Ba 5d": 14, "As 4s": 1, "the rest": 5}, "shares_within_0.3_eV_of_the_conduction_band_bottom_percent": {"Ba 5d": 46, "As 4p": 38, "As 4s": 9, "the rest": 6}, "shares_of_the_highest_filled_state_percent": {"As 4p": 85, "Ba 5d": 10, "As 4s": 1, "the rest": 3}, "shares_of_the_lowest_empty_state_percent": {"Ba 5d": 52, "As 4p": 36, "As 4s": 7, "the rest": 6}}, "structure": {"cell": {"a": 6.603, "b": 12.655, "c": 8.099, "beta": 127.42}, "sites": [["Ba", "2a", 0, 0, 0], ["Ba", "4e", 0.2779, 0.1679, 0.6729], ["As", "4e", 0.1598, 0.7011, 0.3409], ["As", "4e", 0.3217, 0.6195, 0.9584], ["As", "4e", 0.4427, 0.5959, 0.3134]], "relaxed_in": "r²SCAN+rVV10", "starting_structure": "a guess, made by putting other elements into another crystal's structure, and relaxing or resizing it with learned potentials"}, "ground_state": {"method": "r²SCAN+rVV10", "program": "our DFT code", "energy_above_hull_meV_per_atom": 1, "magnetic_order": "none"}, "notes_on_the_results": {"notes": ["The highest energy at which Ba 5p holds most of the states is −13.37 eV, and the next band begins 0.15 eV above that.", "The remaining notes are on the crystal's structure and ground state.", "At its size, the gap in r²SCAN+rVV10 is typically 20 to 40% too narrow, by our tests, and can be under half the real one."]}, "run_times": {"this_property": ["Our DFT code, r²SCAN+rVV10 single point with density of states, 2 runs (18 atoms, 75 k-points, 405-point k-mesh for the density of states): 76 to 84 s each on 16 vCPUs (AMD EPYC).", "Of these, the runs added for the analysis of the shells (methods run: r²SCAN+rVV10) used 20 vCPU-minutes.", "Of these, the runs added for the analysis of the band edges (methods run: r²SCAN+rVV10) used 22 vCPU-minutes.", "A calculation may also rest on runs that weren't added for it."]}}